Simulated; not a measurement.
{"formula": "Ba3Gd2IrO9", "space_group": "P-3m1", "property": "Bader charges", "method": {"name": "r²SCAN, with Bader's analysis of the density", "program": "our DFT code", "known_error": "In our tests on over 100 crystals, our DFT code's and VASP's mean charges of an element differed by 0.01 e in the median, and by about 0.3 e at most, in perchlorates, where our DFT code's match a calculation with all the electrons."}, "notes": ["Sites are numbered by element in the order of the structure's list, and are given only where an element's atoms differ by 0.05 e or more.", "A Bader charge is not an oxidation state: in a salt it's usually smaller, and in an alloy it also counts how the atoms share the space.", "Our own script averages the atoms' charges, and gives any maximum of the density on a bond between two like atoms of a non-metal or metalloid to those atoms.", "The values leave out spin–orbit coupling.", "The remaining notes are on the crystal's structure and ground state.", "The magnetic orders were compared without spin–orbit coupling, which is strong on Ir, and can change which is lowest.", "r²SCAN can choose the wrong magnetic order, or give one to a crystal that really has none."], "caution": "The crystal's structure or ground state is in some doubt; see the notes after the results.", "values": {"mean_charges_e": {"Ba": 1.59, "Gd": 2.09, "Ir": 2.3, "O": -1.25}, "charges_of_unlike_sites_e": {"O1": -1.4, "O2": -1.18}, "mean_basin_volumes_Å3": {"Ba": 24.0, "Gd": 13.7, "Ir": 10.4, "O": 14.1}}, "structure": {"cell": {"a": 6.082, "c": 7.393}, "sites": [["Ba", "1a", 0, 0, 0], ["Ba", "2d", "1/3", "2/3", 0.3169], ["Gd", "2d", "1/3", "2/3", 0.8251], ["Ir", "1b", 0, 0, 0.5], ["O", "3e", 0.5, 0, 0], ["O", "6i", 0.1506, 0.8494, 0.649]], "relaxed_in": "r²SCAN", "starting_structure": "a guess, made by putting other elements into another crystal's structure, and relaxing or resizing it with learned potentials"}, "ground_state": {"method": "r²SCAN", "program": "our DFT code", "energy_above_hull_meV_per_atom": 2, "magnetic_order": "ferrimagnetic"}, "notes_on_the_results": {"notes": ["The remaining notes are on the crystal's structure and ground state.", "Without a U, the gap in r²SCAN of a compound with moments on an open d shell can be several times too narrow."]}, "run_times": {"this_property": ["Our DFT code, r²SCAN single point with Bader charges (15 atoms, 144 k-points, spin-polarised): 1.9 min on 4 vCPUs (Intel Xeon)."]}}